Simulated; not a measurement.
{"title": "Electromigration through the bulk of Ru2Al3: activation energies and diffusion coefficients", "crystal": {"formula": "Ru2Al3", "structure": "Os2Al3 type", "space group": "I4/mmm (139)", "r²SCAN conventional cell's edges in Å, and its angles": [3.077, 3.077, 14.286, 90.0, 90.0, 90.0]}, "method": "Plane-wave PAW DFT in our DFT code, in a periodic cell of 125 sites, at the perfect crystal's lattice at 0 K, with no spin–orbit coupling or zero-point energy. The learned potential PET-MAD proposed the starting structures, and gives none of the values. Structures and vibrations are r²SCAN's, without spin, with 0.25 eV of Gaussian smearing and k-points about 0.24 Å⁻¹ apart. Energies are single points on an interpolated mesh that is three times as fine, extrapolated from 0.15 eV of smearing to none, each with a search for lower electronic and magnetic states at 0.41 Å⁻¹. PBEsol and RPBE take those structures, scaled to their own volumes of the crystal. The smooth cutoff's middle is 450 eV in r²SCAN and 360 eV in the others. Each energy is corrected to zero pressure, by r²SCAN's stress and bulk modulus. Saddles are from climbing-image elastic bands, and each carrier counts only the lowest routes that were found.", "lab_check": "This method missed its lab check. The main method differed from the measured values of 12 energies of vacancies' formation and migration by 12% on average; 5 elements' activation energies of self-diffusion by 3% on average; 5 elements' diffusion coefficients at high temperatures by a factor of 6.9 on average (all too low); 7 tracers' activation energies in compounds by 27% on average (5 too high); and 4 tracers' diffusion coefficients in compounds by a factor of 110 on average (all too low). Those are in Al, Co, Cu, Mo, MoSi2, Ni2Si, Ni3Al, NiAl, TiAl and W, and we found no firm value for Ru, Rh or Ir. Only the compounds' tracers were outside our limits. Compounds were taken as exactly stoichiometric, though a slight excess of one element can move their energies by more than these misses.", "our_tests": "In r²SCAN, in five or six crystals of high symmetry, cells of over twice the size moved 24 single defects' formation energies by 2% on average (0.13 eV at most), and 10 vacancies' barriers by 2% (0.08 eV). One of those cells' 9 searches for an interstitial missed its lowest form, by 0.2 eV. Denser k-points moved such energies by under 1% on average, and prefactors by up to threefold. A second search, on another potential, repeated 20 of 20 defects' barriers, and VASP's single points differed on 13 by under 1% on average (0.04 eV at most). A search can still miss a lower form or route. ", "about": "A current moves atoms by biasing their diffusion, and this gives that diffusion through the bulk, from the listed carriers alone. Their walks' count of parallel paths can be threefold off. A narrow line's surfaces and boundaries are usually faster. An activation energy is the slope of an Arrhenius plot at 300 °C, and includes the carrier's formation. An element's D is its drift speed under a unit force on its atoms, times kT. It counts only net transport. Cycles that swap like atoms add nothing to it, so a tracer can diffuse many times faster, with a lower activation energy. The faster element's drift first changes the composition, while a void needs whole formula units to leave, whose D is that with the composition kept. The divacancy has one vacancy of each element, and an antisite's vacancy is on the sites that the antisite has joined. Defects are dilute and in equilibrium, which a real film may be far from at 400 °C or less. All methods take their entropies from r²SCAN's classical harmonic vibrations, with any under 1.0 THz raised to that, and with an even thermal expansion to first order. Electrons' and spins' entropies are left out. A compound's formation energies are effective ones: the slope of the Arrhenius plot of a defect's number at 300 °C, at a fixed composition, which is about zero for the defect that holds an excess. An excess of either element is held in solution, though a real crystal may shed it as another phase. The temperatures stand for a working chip, an accelerated test and the hottest step in making its wiring, at zero pressure. The current's force isn't calculated here.", "carriers that rest as other defects, in r²SCAN": {"Ru antisite with a vacancy": "Ru vacancy and 2 × Ru on Al's site"}, "by composition": {"stoichiometric": {"in the basal plane": {"each carrier's activation energy at its limiting saddle, eV": {"Al vacancy": {"r²SCAN": 3.24, "PBEsol": 3.05, "RPBE": 2.79}, "Ru vacancy": {"r²SCAN": 4.73, "PBEsol": 4.5, "RPBE": 4.17}, "Al antisite with a vacancy": {"r²SCAN": 6.19, "PBEsol": 5.96, "RPBE": 5.59}, "Ru antisite with a vacancy": {"r²SCAN": 4.89, "PBEsol": 4.5, "RPBE": 4.2}, "divacancy": {"r²SCAN": 5.45, "PBEsol": 5.2, "RPBE": 4.74}, "Al interstitial": {"r²SCAN": 5.31, "PBEsol": 5.15, "RPBE": 4.84}, "Ru interstitial": {"r²SCAN": 6.63, "PBEsol": 6.39, "RPBE": 6.01}}, "Al": {"set mainly, in r²SCAN at 300 °C, by the": "Al vacancy", "activation energy, eV": {"r²SCAN": 3.24, "PBEsol": 3.05, "RPBE": 2.79, "spread": "0.45 eV, or 15% of their mean size"}, "r²SCAN prefactor, cm²/s": 0.03, "r²SCAN activation volume, in atoms' volumes": 0.6, "log10 of D, in cm²/s": {"100 °C": {"r²SCAN": -45.2, "PBEsol": -42.9, "RPBE": -39.2, "spread": 6.0}, "300 °C": {"r²SCAN": -29.9, "PBEsol": -28.5, "RPBE": -26.1, "spread": 3.8}, "400 °C": {"r²SCAN": -25.7, "PBEsol": -24.5, "RPBE": -22.4, "spread": 3.3}}}, "Ru": {"set mainly, in r²SCAN at 300 °C, by the": "Ru vacancy", "activation energy, eV": {"r²SCAN": 4.73, "PBEsol": 4.5, "RPBE": 4.18, "spread": "0.56 eV, or 12% of their mean size"}, "r²SCAN prefactor, cm²/s": 0.04, "r²SCAN activation volume, in atoms' volumes": 0.9, "log10 of D, in cm²/s": {"100 °C": {"r²SCAN": -65.2, "PBEsol": -61.9, "RPBE": -57.6, "spread": 7.6}, "300 °C": {"r²SCAN": -43.0, "PBEsol": -40.7, "RPBE": -37.9, "spread": 5.1}, "400 °C": {"r²SCAN": -36.8, "PBEsol": -34.8, "RPBE": -32.4, "spread": 4.4}}}, "whole formula units": {"set mainly, in r²SCAN at 300 °C, by the": "Ru vacancy", "activation energy, eV": {"r²SCAN": 4.73, "PBEsol": 4.5, "RPBE": 4.18, "spread": "0.56 eV, or 12% of their mean size"}, "r²SCAN prefactor, cm²/s": 0.1, "r²SCAN activation volume, in atoms' volumes": 0.9, "log10 of D, in cm²/s": {"100 °C": {"r²SCAN": -64.8, "PBEsol": -61.5, "RPBE": -57.2, "spread": 7.6}, "300 °C": {"r²SCAN": -42.6, "PBEsol": -40.3, "RPBE": -37.5, "spread": 5.1}, "400 °C": {"r²SCAN": -36.4, "PBEsol": -34.4, "RPBE": -32.0, "spread": 4.4}}}}, "along c": {"each carrier's activation energy at its limiting saddle, eV": {"Al vacancy": {"r²SCAN": 4.42, "PBEsol": 4.24, "RPBE": 3.84}, "Ru vacancy": {"r²SCAN": 8.73, "PBEsol": 8.55, "RPBE": 7.9}, "Al antisite with a vacancy": {"r²SCAN": 6.94, "PBEsol": 6.61, "RPBE": 6.19}, "Ru antisite with a vacancy": {"r²SCAN": 6.36, "PBEsol": 6.08, "RPBE": 5.61}, "divacancy": {"r²SCAN": 6.06, "PBEsol": 5.93, "RPBE": 5.4}, "Al interstitial": {"r²SCAN": 7.23, "PBEsol": 6.98, "RPBE": 6.57}, "Ru interstitial": {"r²SCAN": 6.74, "PBEsol": 6.47, "RPBE": 6.02}}, "Al": {"set mainly, in r²SCAN at 300 °C, by the": "Al vacancy", "activation energy, eV": {"r²SCAN": 4.42, "PBEsol": 4.24, "RPBE": 3.84, "spread": "0.58 eV, or 14% of their mean size"}, "r²SCAN prefactor, cm²/s": 0.3, "r²SCAN activation volume, in atoms' volumes": 1.13, "log10 of D, in cm²/s": {"100 °C": {"r²SCAN": -60.2, "PBEsol": -57.9, "RPBE": -52.4, "spread": 7.8}, "300 °C": {"r²SCAN": -39.3, "PBEsol": -37.9, "RPBE": -34.3, "spread": 5.0}, "400 °C": {"r²SCAN": -33.6, "PBEsol": -32.4, "RPBE": -29.3, "spread": 4.3}}}, "Ru": {"set mainly, in r²SCAN at 300 °C, by the": "divacancy", "activation energy, eV": {"r²SCAN": 6.06, "PBEsol": 5.93, "RPBE": 5.39, "spread": "0.67 eV, or 12% of their mean size"}, "r²SCAN prefactor, cm²/s": 0.8, "r²SCAN activation volume, in atoms' volumes": 1.67, "log10 of D, in cm²/s": {"100 °C": {"r²SCAN": -82.0, "PBEsol": -80.1, "RPBE": -72.9, "spread": 9.1}, "300 °C": {"r²SCAN": -53.4, "PBEsol": -52.1, "RPBE": -47.5, "spread": 5.9}, "400 °C": {"r²SCAN": -45.5, "PBEsol": -44.4, "RPBE": -40.4, "spread": 5.1}}}, "whole formula units": {"set mainly, in r²SCAN at 300 °C, by the": "divacancy", "activation energy, eV": {"r²SCAN": 6.06, "PBEsol": 5.93, "RPBE": 5.39, "spread": "0.67 eV, or 12% of their mean size"}, "r²SCAN prefactor, cm²/s": 2.0, "r²SCAN activation volume, in atoms' volumes": 1.67, "log10 of D, in cm²/s": {"100 °C": {"r²SCAN": -81.6, "PBEsol": -79.7, "RPBE": -72.5, "spread": 9.1}, "300 °C": {"r²SCAN": -53.0, "PBEsol": -51.7, "RPBE": -47.1, "spread": 5.9}, "400 °C": {"r²SCAN": -45.1, "PBEsol": -44.0, "RPBE": -40.0, "spread": 5.1}}}}}, "0.2 at.% more Al": {"in the basal plane": {"each carrier's activation energy at its limiting saddle, eV": {"Al vacancy": {"r²SCAN": 3.99, "PBEsol": 3.79, "RPBE": 3.49}, "Ru vacancy": {"r²SCAN": 3.6, "PBEsol": 3.4, "RPBE": 3.11}, "Al antisite with a vacancy": {"r²SCAN": 3.18, "PBEsol": 3.03, "RPBE": 2.75}, "Ru antisite with a vacancy": {"r²SCAN": 7.52, "PBEsol": 7.07, "RPBE": 6.68}, "divacancy": {"r²SCAN": 5.07, "PBEsol": 4.83, "RPBE": 4.39}, "Al interstitial": {"r²SCAN": 4.56, "PBEsol": 4.41, "RPBE": 4.13}, "Ru interstitial": {"r²SCAN": 7.75, "PBEsol": 7.49, "RPBE": 7.07}}, "Al": {"set mainly, in r²SCAN at 300 °C, by the": "Al antisite with a vacancy", "activation energy, eV": {"r²SCAN": 3.2, "PBEsol": 3.1, "RPBE": 2.85, "spread": "0.35 eV, or 12% of their mean size"}, "r²SCAN prefactor, cm²/s": 1e-06, "r²SCAN activation volume, in atoms' volumes": 0.72, "log10 of D, in cm²/s": {"100 °C": {"r²SCAN": -49.1, "PBEsol": -47.0, "RPBE": -43.3, "spread": 5.8}, "300 °C": {"r²SCAN": -34.1, "PBEsol": -32.7, "RPBE": -30.3, "spread": 3.8}, "400 °C": {"r²SCAN": -29.8, "PBEsol": -28.5, "RPBE": -26.4, "spread": 3.4}}}, "Ru": {"set mainly, in r²SCAN at 300 °C, by the": "Al antisite with a vacancy", "activation energy, eV": {"r²SCAN": 3.19, "PBEsol": 3.07, "RPBE": 2.81, "spread": "0.39 eV, or 13% of their mean size"}, "r²SCAN prefactor, cm²/s": 6e-06, "r²SCAN activation volume, in atoms' volumes": 0.72, "log10 of D, in cm²/s": {"100 °C": {"r²SCAN": -48.3, "PBEsol": -46.2, "RPBE": -42.5, "spread": 5.8}, "300 °C": {"r²SCAN": -33.3, "PBEsol": -31.9, "RPBE": -29.5, "spread": 3.8}, "400 °C": {"r²SCAN": -29.1, "PBEsol": -27.9, "RPBE": -25.8, "spread": 3.3}}}, "whole formula units": {"set mainly, in r²SCAN at 300 °C, by the": "Ru vacancy", "shares in that control, as d ln D / d ln(the carrier's rate)": {"Al vacancy": 0.45, "Ru vacancy": 0.54}, "activation energy, eV": {"r²SCAN": 3.77, "PBEsol": 3.57, "RPBE": 3.28, "spread": "0.49 eV, or 14% of their mean size"}, "r²SCAN prefactor, cm²/s": 0.009, "r²SCAN activation volume, in atoms' volumes": 0.74, "log10 of D, in cm²/s": {"100 °C": {"r²SCAN": -52.4, "PBEsol": -49.7, "RPBE": -45.7, "spread": 6.7}, "300 °C": {"r²SCAN": -35.2, "PBEsol": -33.4, "RPBE": -30.9, "spread": 4.3}, "400 °C": {"r²SCAN": -30.2, "PBEsol": -28.7, "RPBE": -26.5, "spread": 3.7}}}}, "along c": {"each carrier's activation energy at its limiting saddle, eV": {"Al vacancy": {"r²SCAN": 5.17, "PBEsol": 4.97, "RPBE": 4.55}, "Ru vacancy": {"r²SCAN": 7.6, "PBEsol": 7.45, "RPBE": 6.83}, "Al antisite with a vacancy": {"r²SCAN": 3.93, "PBEsol": 3.67, "RPBE": 3.36}, "Ru antisite with a vacancy": {"r²SCAN": 9.0, "PBEsol": 8.65, "RPBE": 8.1}, "divacancy": {"r²SCAN": 5.69, "PBEsol": 5.56, "RPBE": 5.04}, "Al interstitial": {"r²SCAN": 6.48, "PBEsol": 6.25, "RPBE": 5.86}, "Ru interstitial": {"r²SCAN": 7.87, "PBEsol": 7.57, "RPBE": 7.08}}, "Al": {"set mainly, in r²SCAN at 300 °C, by the": "Al antisite with a vacancy", "activation energy, eV": {"r²SCAN": 3.89, "PBEsol": 3.67, "RPBE": 3.35, "spread": "0.54 eV, or 15% of their mean size"}, "r²SCAN prefactor, cm²/s": 7e-05, "r²SCAN activation volume, in atoms' volumes": 0.81, "log10 of D, in cm²/s": {"100 °C": {"r²SCAN": -56.7, "PBEsol": -53.8, "RPBE": -49.6, "spread": 7.1}, "300 °C": {"r²SCAN": -38.3, "PBEsol": -36.5, "RPBE": -33.8, "spread": 4.5}, "400 °C": {"r²SCAN": -33.3, "PBEsol": -31.8, "RPBE": -29.4, "spread": 3.9}}}, "Ru": {"set mainly, in r²SCAN at 300 °C, by the": "Al antisite with a vacancy", "activation energy, eV": {"r²SCAN": 3.89, "PBEsol": 3.67, "RPBE": 3.35, "spread": "0.54 eV, or 15% of their mean size"}, "r²SCAN prefactor, cm²/s": 0.0004, "r²SCAN activation volume, in atoms' volumes": 0.81, "log10 of D, in cm²/s": {"100 °C": {"r²SCAN": -55.9, "PBEsol": -53.0, "RPBE": -48.8, "spread": 7.1}, "300 °C": {"r²SCAN": -37.6, "PBEsol": -35.8, "RPBE": -33.0, "spread": 4.6}, "400 °C": {"r²SCAN": -32.5, "PBEsol": -31.0, "RPBE": -28.6, "spread": 3.9}}}, "whole formula units": {"set mainly, in r²SCAN at 300 °C, by the": "Al vacancy", "activation energy, eV": {"r²SCAN": 5.17, "PBEsol": 4.97, "RPBE": 4.55, "spread": "0.63 eV, or 13% of their mean size"}, "r²SCAN prefactor, cm²/s": 4.0, "r²SCAN activation volume, in atoms' volumes": 1.21, "log10 of D, in cm²/s": {"100 °C": {"r²SCAN": -69.3, "PBEsol": -66.6, "RPBE": -60.9, "spread": 8.4}, "300 °C": {"r²SCAN": -44.9, "PBEsol": -43.2, "RPBE": -39.4, "spread": 5.5}, "400 °C": {"r²SCAN": -38.2, "PBEsol": -36.7, "RPBE": -33.5, "spread": 4.7}}}}}, "0.2 at.% more Ru": {"in the basal plane": {"each carrier's activation energy at its limiting saddle, eV": {"Al vacancy": {"r²SCAN": 2.48, "PBEsol": 2.32, "RPBE": 2.07}, "Ru vacancy": {"r²SCAN": 5.86, "PBEsol": 5.6, "RPBE": 5.25}, "Al antisite with a vacancy": {"r²SCAN": 9.21, "PBEsol": 8.91, "RPBE": 8.46}, "Ru antisite with a vacancy": {"r²SCAN": 2.25, "PBEsol": 1.92, "RPBE": 1.68}, "divacancy": {"r²SCAN": 5.82, "PBEsol": 5.56, "RPBE": 5.1}, "Al interstitial": {"r²SCAN": 6.07, "PBEsol": 5.88, "RPBE": 5.56}, "Ru interstitial": {"r²SCAN": 5.49, "PBEsol": 5.28, "RPBE": 4.93}}, "Al": {"set mainly, in r²SCAN at 300 °C, by the": "Al vacancy", "shares in that control, as d ln D / d ln(the carrier's rate)": {"Al vacancy": 0.61, "Ru antisite with a vacancy": 0.39}, "activation energy, eV": {"r²SCAN": 2.39, "PBEsol": 2.01, "RPBE": 1.81, "spread": "0.58 eV, or 28% of their mean size"}, "r²SCAN prefactor, cm²/s": 0.0007, "r²SCAN activation volume, in atoms' volumes": 0.49, "log10 of D, in cm²/s": {"100 °C": {"r²SCAN": -35.4, "PBEsol": -31.7, "RPBE": -28.7, "spread": 6.7}, "300 °C": {"r²SCAN": -24.2, "PBEsol": -22.6, "RPBE": -20.5, "spread": 3.7}, "400 °C": {"r²SCAN": -21.0, "PBEsol": -19.9, "RPBE": -18.1, "spread": 2.9}}}, "Ru": {"set mainly, in r²SCAN at 300 °C, by the": "Ru antisite with a vacancy", "activation energy, eV": {"r²SCAN": 2.25, "PBEsol": 1.92, "RPBE": 1.69, "spread": "0.56 eV, or 28% of their mean size"}, "r²SCAN prefactor, cm²/s": 6e-06, "r²SCAN activation volume, in atoms' volumes": 0.46, "log10 of D, in cm²/s": {"100 °C": {"r²SCAN": -35.9, "PBEsol": -32.2, "RPBE": -29.1, "spread": 6.8}, "300 °C": {"r²SCAN": -25.0, "PBEsol": -23.1, "RPBE": -21.1, "spread": 3.9}, "400 °C": {"r²SCAN": -22.1, "PBEsol": -20.6, "RPBE": -18.9, "spread": 3.2}}}, "whole formula units": {"set mainly, in r²SCAN at 300 °C, by the": "Al vacancy", "shares in that control, as d ln D / d ln(the carrier's rate)": {"Al vacancy": 0.67, "Ru antisite with a vacancy": 0.33}, "activation energy, eV": {"r²SCAN": 2.4, "PBEsol": 2.29, "RPBE": 2.02, "spread": "0.38 eV, or 17% of their mean size"}, "r²SCAN prefactor, cm²/s": 0.0001, "r²SCAN activation volume, in atoms' volumes": 0.49, "log10 of D, in cm²/s": {"100 °C": {"r²SCAN": -36.7, "PBEsol": -34.7, "RPBE": -31.3, "spread": 5.4}, "300 °C": {"r²SCAN": -25.1, "PBEsol": -23.8, "RPBE": -21.6, "spread": 3.5}, "400 °C": {"r²SCAN": -22.0, "PBEsol": -20.8, "RPBE": -19.0, "spread": 3.0}}}}, "along c": {"each carrier's activation energy at its limiting saddle, eV": {"Al vacancy": {"r²SCAN": 3.66, "PBEsol": 3.5, "RPBE": 3.12}, "Ru vacancy": {"r²SCAN": 9.86, "PBEsol": 9.66, "RPBE": 8.97}, "Al antisite with a vacancy": {"r²SCAN": 9.96, "PBEsol": 9.56, "RPBE": 9.07}, "Ru antisite with a vacancy": {"r²SCAN": 3.72, "PBEsol": 3.5, "RPBE": 3.1}, "divacancy": {"r²SCAN": 6.44, "PBEsol": 6.3, "RPBE": 5.76}, "Al interstitial": {"r²SCAN": 7.99, "PBEsol": 7.72, "RPBE": 7.29}, "Ru interstitial": {"r²SCAN": 5.61, "PBEsol": 5.36, "RPBE": 4.94}}, "Al": {"set mainly, in r²SCAN at 300 °C, by the": "Al vacancy", "activation energy, eV": {"r²SCAN": 3.66, "PBEsol": 3.5, "RPBE": 3.12, "spread": "0.54 eV, or 16% of their mean size"}, "r²SCAN prefactor, cm²/s": 0.03, "r²SCAN activation volume, in atoms' volumes": 1.04, "log10 of D, in cm²/s": {"100 °C": {"r²SCAN": -51.1, "PBEsol": -49.2, "RPBE": -44.0, "spread": 7.1}, "300 °C": {"r²SCAN": -33.7, "PBEsol": -32.7, "RPBE": -29.3, "spread": 4.4}, "400 °C": {"r²SCAN": -29.0, "PBEsol": -28.1, "RPBE": -25.2, "spread": 3.8}}}, "Ru": {"set mainly, in r²SCAN at 300 °C, by the": "Ru antisite with a vacancy", "activation energy, eV": {"r²SCAN": 3.65, "PBEsol": 3.51, "RPBE": 3.11, "spread": "0.53 eV, or 16% of their mean size"}, "r²SCAN prefactor, cm²/s": 0.0003, "r²SCAN activation volume, in atoms' volumes": 1.03, "log10 of D, in cm²/s": {"100 °C": {"r²SCAN": -53.1, "PBEsol": -52.1, "RPBE": -46.6, "spread": 6.5}, "300 °C": {"r²SCAN": -35.6, "PBEsol": -35.6, "RPBE": -32.0, "spread": 3.6}, "400 °C": {"r²SCAN": -30.9, "PBEsol": -31.0, "RPBE": -27.9, "spread": 3.1}}}, "whole formula units": {"set mainly, in r²SCAN at 300 °C, by the": "Ru antisite with a vacancy", "activation energy, eV": {"r²SCAN": 3.65, "PBEsol": 3.51, "RPBE": 3.11, "spread": "0.54 eV, or 16% of their mean size"}, "r²SCAN prefactor, cm²/s": 0.0006, "r²SCAN activation volume, in atoms' volumes": 1.03, "log10 of D, in cm²/s": {"100 °C": {"r²SCAN": -52.8, "PBEsol": -51.7, "RPBE": -46.2, "spread": 6.6}, "300 °C": {"r²SCAN": -35.3, "PBEsol": -35.2, "RPBE": -31.6, "spread": 3.7}, "400 °C": {"r²SCAN": -30.6, "PBEsol": -30.6, "RPBE": -27.5, "spread": 3.1}}}}}}, "for reference, copper, calculated alike": {"set mainly, in r²SCAN at 300 °C, by the": "Cu vacancy", "activation energy, eV": {"r²SCAN": 1.96, "PBEsol": 2.07, "RPBE": 1.68, "spread": "0.39 eV, or 20% of their mean size"}, "r²SCAN prefactor, cm²/s": 0.05, "r²SCAN activation volume, in atoms' volumes": 0.83, "log10 of D, in cm²/s": {"100 °C": {"r²SCAN": -27.8, "PBEsol": -29.3, "RPBE": -24.1, "spread": 5.2}, "300 °C": {"r²SCAN": -18.6, "PBEsol": -19.5, "RPBE": -16.1, "spread": 3.4}, "400 °C": {"r²SCAN": -16.0, "PBEsol": -16.8, "RPBE": -13.9, "spread": 2.9}}}, "doubts": ["Some of these results are doubtful; see the notes after them."], "notes_on_the_results": {"doubts": ["For the Ru vacancy: The potential's search left paths untried or unsettled that might be lower along c.", "For the Al antisite with a vacancy: The potential's search left paths untried or unsettled that might be lower along c.", "For the Ru antisite with a vacancy: The potential's search left paths untried or unsettled that might be lower along c. The search found other magnetic states, lower by up to 0.52 eV in r²SCAN, 0.19 eV in PBEsol and 0.25 eV in RPBE. Their energies are used, but their structures weren't relaxed again. r²SCAN tends to overstate metals' magnetism.", "For the divacancy: The potential's search left paths untried or unsettled that might be lower along c.", "For the Al interstitial: The potential's search left paths untried or unsettled that might be lower along c.", "For the Ru interstitial: The potential's search left paths untried or unsettled that might be lower.", "Among the single defects, which set the chemical potentials: The search found other magnetic states, lower by up to 0.53 eV in r²SCAN, 0.19 eV in PBEsol and 0.26 eV in RPBE. Their energies are used, but their structures weren't relaxed again. r²SCAN tends to overstate metals' magnetism."]}}